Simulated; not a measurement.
{"series": "Core-level shifts of the host's atoms around a guest on a site of La next to a vacancy of O in hexagonal La₂O₃", "what_changes": "the guest and the charge, and with them at times the shape or the kind of site", "about": "These values are gathered from the members' own records, and the series may have further members that aren't given here. A pair of members is compared in the methods that have both. The methods disagree on it if two put it in opposite orders, each by more than any stated margin, and it's otherwise too close to tell if one is within that margin. Signs are counted likewise. A percentage is null where the mean size is within the margin. Agreement between methods doesn't show that they're right.", "quantities": [{"quantity": "the O 1s shift of any O that is bonded to H, or else of the defect's own O, or else of the one whose bonds it changes most, or if our count of bonds finds none, of the one within 5.5 Å that has the largest initial-state shift, against its own site in the perfect crystal (or, if it's on none, the mean of the sites), in eV", "methods_and_checks": ["Each is a ΔSCF shift in VASP, with a whole core hole, on r²SCAN's structure in a cell of 120 sites, and is positive for a higher binding energy. A small v is a vacancy. This method missed its lab check: r²SCAN's shifts of hosts' atoms were a mean 56% off those measured for the same bonds at surfaces, at interfaces and in films, mostly too large at charged defects and too small at neutral ones, and its shifts of guests were 89% off. That of Si–H in silicon had the wrong sign, and no metal's line was checked."], "members": [{"member": "Al_La–v_O(+2)", "note": "The O is on or near a site of its own, 1.8 Å from the nearest part of the defect, and has 1 Al at 1.80 Å and 3 La at 2.45 to 3.00 Å. The empty site of O is of kind 1 of 2, which has 6 La at 2.73 Å in the perfect crystal. The empty site of O is of kind 2 of 2, which has 4 La at 2.37 to 2.45 Å in the perfect crystal.", "r²SCAN": 0.53, "HSE06": 0.53, "PBEsol": 0.44}, {"member": "Al_La–v_O(0)", "note": "The O is on or near a site of its own, 1.8 Å from the nearest part of the defect, and has 1 Al at 1.84 Å and 3 La at 2.49 to 2.57 Å. The empty site of O is of kind 2 of 2, which has 4 La at 2.37 to 2.45 Å in the perfect crystal. Another O shifts the other way, by -0.30 eV in r²SCAN.", "r²SCAN": 0.15, "HSE06": 0.15, "PBEsol": 0.12}, {"member": "Ge_La–v_O(+1)", "note": "The O is on or near a site of its own, 1.9 Å from the nearest part of the defect, and has 1 Ge at 1.92 Å and 3 La at 2.37 to 2.41 Å. The empty site of O is of kind 2 of 2, which has 4 La at 2.37 to 2.45 Å in the perfect crystal.", "r²SCAN": 0.7, "HSE06": 0.72, "PBEsol": 0.63}, {"member": "Ge_La–v_O(+3)", "note": "The O is on or near a site of its own, 1.8 Å from the nearest part of the defect, and has 1 Ge at 1.78 Å and 3 La at 2.52 to 2.90 Å. The empty site of O is of kind 1 of 2, which has 6 La at 2.73 Å in the perfect crystal. The empty site of O is of kind 2 of 2, which has 4 La at 2.37 to 2.45 Å in the perfect crystal.", "r²SCAN": 1.48, "HSE06": 1.54, "PBEsol": 1.35}, {"member": "Ge_La–v_O(-1)", "note": "The O is on or near a site of its own, 2.1 Å from the nearest part of the defect, and has 1 Ge at 2.08 Å and 5 La at 2.60 to 2.92 Å. The empty site of O is of kind 2 of 2, which has 4 La at 2.37 to 2.45 Å in the perfect crystal. Another O shifts the other way, by -0.58 eV in r²SCAN.", "r²SCAN": 0.46, "HSE06": 0.44, "PBEsol": 0.47}, {"member": "Hf_La–v_O(+1)", "note": "The O is on or near a site of its own, 2.2 Å from the nearest part of the defect, and has 1 Hf at 2.20 Å, 4 La at 2.67 to 2.79 Å and 2 O at 2.75 to 2.78 Å. The empty site of O is of kind 1 of 2, which has 6 La at 2.73 Å in the perfect crystal.", "r²SCAN": 0.28, "HSE06": 0.28, "PBEsol": 0.26}, {"member": "Hf_La–v_O(+3)", "note": "The O is on or near a site of its own, 2.2 Å from the nearest part of the defect, and has 1 Hf at 2.15 Å and 4 La at 2.64 to 2.83 Å. The empty site of O is of kind 2 of 2, which has 4 La at 2.37 to 2.45 Å in the perfect crystal.", "r²SCAN": 0.69, "HSE06": 0.7, "PBEsol": 0.64}, {"member": "Si_La–v_O(+1)", "note": "The O is on or near a site of its own, 1.7 Å from the nearest part of the defect, and has 1 Si at 1.71 Å and 3 La at 2.57 to 2.68 Å. The empty site of O is of kind 2 of 2, which has 4 La at 2.37 to 2.45 Å in the perfect crystal.", "r²SCAN": 0.73, "HSE06": 0.73, "PBEsol": 0.65}, {"member": "Si_La–v_O(+3)", "note": "The O is on or near a site of its own, 1.7 Å from the nearest part of the defect, and has 1 Si at 1.66 Å and 3 La at 2.57 to 3.16 Å. The empty site of O is of kind 1 of 2, which has 6 La at 2.73 Å in the perfect crystal. The empty site of O is of kind 2 of 2, which has 4 La at 2.37 to 2.45 Å in the perfect crystal.", "r²SCAN": 1.37, "HSE06": 1.4, "PBEsol": 1.22}, {"member": "Sr_La–v_O(+1)", "note": "The O is on or near a site of its own, 2.7 Å from the nearest part of the defect, and has 5 La at 2.63 to 2.78 Å and 1 Sr at 2.68 Å. The empty site of O is of kind 2 of 2, which has 4 La at 2.37 to 2.45 Å in the perfect crystal. Another O shifts the other way, by +0.25 eV in r²SCAN.", "r²SCAN": -0.01, "HSE06": -0.02, "PBEsol": -0.01}, {"member": "Sr_La–v_O(-1)", "note": "The O is on or near a site of its own, 2.4 Å from the nearest part of the defect, and has 3 La at 2.33 to 2.40 Å and 1 Sr at 2.45 Å. The empty site of O is of kind 1 of 2, which has 6 La at 2.73 Å in the perfect crystal.", "r²SCAN": -0.33, "HSE06": -0.37, "PBEsol": -0.31}, {"member": "Y_La–v_O(+2)", "note": "The O is on or near a site of its own, 2.4 Å from the nearest part of the defect, and has 1 Y at 2.39 Å and 5 La at 2.67 to 3.03 Å. The empty site of O is of kind 2 of 2, which has 4 La at 2.37 to 2.45 Å in the perfect crystal.", "r²SCAN": 0.28, "HSE06": 0.27, "PBEsol": 0.26}, {"member": "Y_La–v_O(-2)", "note": "The O is on or near a site of its own, 2.3 Å from the nearest part of the defect, and has 1 Y at 2.35 Å and 3 La at 2.36 to 2.50 Å. The empty site of O is of kind 1 of 2, which has 6 La at 2.73 Å in the perfect crystal. With the hole the far atoms feel only part of the charge that they do of a hole in the perfect crystal (73% in r²SCAN and 71% in PBEsol). So some charge may have fallen towards that hole, or another final state may lie close by, and this shift is less sure.", "r²SCAN": -0.38, "HSE06": -0.4, "PBEsol": -0.35}, {"member": "Y_La–v_O(0)", "note": "The O is on or near a site of its own, 2.8 Å from the nearest part of the defect, and has 5 La at 2.68 to 2.75 Å and 1 Y at 2.80 Å. The empty site of O is of kind 1 of 2, which has 6 La at 2.73 Å in the perfect crystal.", "r²SCAN": -0.06, "HSE06": -0.08, "PBEsol": -0.06}, {"member": "Zr_La–v_O(+1)", "note": "The O is on or near a site of its own, 2.2 Å from the nearest part of the defect, and has 1 Zr at 2.23 Å, 4 La at 2.68 to 2.80 Å and 2 O at 2.78 to 2.80 Å. The empty site of O is of kind 1 of 2, which has 6 La at 2.73 Å in the perfect crystal.", "r²SCAN": 0.26, "HSE06": 0.27, "PBEsol": 0.25}, {"member": "Zr_La–v_O(+3)", "note": "The O is on or near a site of its own, 2.2 Å from the nearest part of the defect, and has 1 Zr at 2.17 Å and 4 La at 2.65 to 2.83 Å. The empty site of O is of kind 2 of 2, which has 4 La at 2.37 to 2.45 Å in the perfect crystal.", "r²SCAN": 0.67, "HSE06": 0.68, "PBEsol": 0.62}], "agreement": {"margin": 0.1, "all methods": {"on_each_member's_sign": {"agree": 14, "disagree": 0, "too_close_to_tell": 2}, "on_each_pair's_order": {"agree": 108, "disagree": 0, "too_close_to_tell": 12}}, "HSE06 against r²SCAN": {"on_each_member's_sign": {"agree": 14, "disagree": 0, "too_close_to_tell": 2}, "on_each_pair's_order": {"agree": 108, "disagree": 0, "too_close_to_tell": 12}, "mean_difference": 0.00125, "mean_absolute_difference_as_percent_of_the_mean_size": 3.1, "mean_absolute_difference_in_changes_between_members_as_percent_of_their_mean_size": 4.3}, "PBEsol against r²SCAN": {"on_each_member's_sign": {"agree": 14, "disagree": 0, "too_close_to_tell": 2}, "on_each_pair's_order": {"agree": 108, "disagree": 0, "too_close_to_tell": 12}, "mean_difference": -0.04, "mean_absolute_difference_as_percent_of_the_mean_size": 9.1, "mean_absolute_difference_in_changes_between_members_as_percent_of_their_mean_size": 10.1}}}]}